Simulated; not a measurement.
{"material": "amorphous Si₉₁Ti₉ oxynitride with 37% N", "family": "silicate, aluminate and oxynitride glasses", "design": {"Al": 0, "Mg": 0, "Sr": 0, "La": 0, "Y": 0, "Sc": 0, "Ta": 0, "Ti": 9, "nitrogen": 37}, "nominal_atomic_percent": {"Si": 33.86, "Ti": 3.35, "O": 39.56, "N": 23.23}, "method": "One small cell of this glass, which a learned potential quenched from the melt. r²SCAN in the DFT code relaxed the atoms without spin, in a cell whose volume the potential had set, and HSE06 was run on the result. A gap lies between a cell's highest filled and lowest empty levels at Γ, so tail and defect states count. The formation energy is from the elements' crystals and O₂ and N₂ molecules, with no correction. The quench is many orders of magnitude faster than any real melt's, and the glass has no hydrogen or pores, so a deposited film may be denser or lighter. This composition may crystallise, unmix or lose nitrogen when it is really melted.", "check_against_measurements": "None of these values has been checked against measurements.", "atoms_in_the_cell": {"N": 18, "O": 31, "Si": 27, "Ti": 2}, "shows_crystalline_order": false, "formation_energy_ev_per_atom": -2.122, "r2scan_gap_ev": 2.654, "hse06_gap_ev": 3.814, "relaxation": {"converged": true, "steps": 6, "energy_change_ev": -0.1, "largest_force_left_ev_per_angstrom": 0.044}, "structure_from_the_learned_potential": {"cubic_cell_side_angstrom": 10.048, "positions_angstrom": {"N": [[7.392, 5.848, 6.784], [6.073, 7.173, 8.519], [2.896, 0.473, 9.548], [1.952, 3.77, 2.568], [9.056, 2.16, 7.2], [8.675, 5.069, 2.203], [8.704, 8.178, 7.262], [6.258, 8.688, 5.971], [1.045, 7.104, 6.216], [2.538, 4.823, 5.203], [3.673, 7.365, 6.226], [5.813, 1.22, 4.442], [2.257, 7.712, 8.755], [7.67, 3.86, 4.709], [8.993, 6.369, 4.741], [0.199, 9.423, 9.585], [4.993, 6.696, 4.268], [9.786, 6.575, 9.421]], "O": [[3.994, 0.511, 2.21], [1.639, 2.398, 7.619], [1.785, 5.259, 7.944], [8.072, 4.012, 9.083], [6.018, 4.804, 2.644], [2.63, 3.022, 10.043], [9.083, 7.658, 2.339], [9.644, 8.9, 4.577], [4.82, 4.974, 6.596], [0.975, 2.624, 5.076], [8.1, 0.973, 5.045], [1.991, 5.703, 0.522], [8.682, 1.562, 9.937], [9.979, 4.509, 6.322], [6.695, 2.002, 8.29], [5.147, 1.768, 0.341], [4.038, 9.453, 4.507], [7.774, 8.452, 9.915], [5.176, 9.194, 0.194], [4.155, 2.304, 8.014], [7.462, 2.546, 2.707], [0.933, 1.45, 1.273], [9.109, 0.098, 2.079], [7.222, 9.058, 3.555], [5.905, 7.072, 1.383], [1.073, 6.249, 2.951], [3.684, 5.92, 2.253], [1.924, 9.547, 7.234], [0.282, 3.81, 0.395], [3.336, 2.13, 4.211], [5.462, 4.172, 9.303]], "Si": [[4.766, 8.164, 5.188], [9.138, 8.162, 9.024], [1.361, 5.43, 6.369], [2.217, 3.317, 4.245], [2.312, 7.96, 7.018], [2.182, 5.435, 2.098], [7.078, 7.576, 7.108], [1.81, 9.368, 8.924], [7.255, 2.196, 4.322], [8.252, 2.398, 8.59], [9.587, 7.736, 5.741], [4.0, 5.806, 5.474], [8.796, 9.007, 3.145], [9.71, 0.603, 0.668], [1.442, 6.297, 9.194], [0.39, 2.681, 6.606], [6.206, 7.957, 0.012], [2.746, 2.044, 8.746], [4.274, 0.873, 3.787], [5.399, 2.575, 9.022], [5.214, 6.212, 2.61], [8.391, 5.063, 5.676], [9.491, 6.285, 3.084], [1.463, 2.956, 1.126], [6.845, 9.931, 4.893], [4.275, 0.426, 0.6], [7.467, 4.166, 2.962]], "Ti": [[9.041, 4.984, 0.242], [5.959, 5.326, 7.972]]}}, "structure_relaxed_by_dft": {"cubic_cell_side_angstrom": 10.048, "positions_angstrom": {"N": [[7.374, 5.834, 6.782], [6.066, 7.185, 8.509], [2.895, 0.477, 9.535], [1.931, 3.762, 2.568], [9.036, 2.207, 7.216], [8.696, 5.073, 2.203], [8.698, 8.165, 7.27], [6.254, 8.685, 5.956], [1.043, 7.111, 6.24], [2.536, 4.82, 5.198], [3.671, 7.386, 6.232], [5.821, 1.21, 4.414], [2.271, 7.721, 8.765], [7.698, 3.847, 4.699], [8.994, 6.374, 4.753], [0.196, 9.414, 9.584], [4.991, 6.699, 4.272], [9.807, 6.561, 9.416]], "O": [[3.981, 0.513, 2.199], [1.628, 2.369, 7.619], [1.835, 5.277, 7.932], [8.049, 4.024, 9.137], [6.03, 4.798, 2.669], [2.636, 3.026, 10.031], [9.112, 7.662, 2.352], [9.645, 8.907, 4.596], [4.805, 4.979, 6.598], [0.955, 2.612, 5.072], [8.108, 0.965, 5.005], [1.996, 5.682, 0.533], [8.665, 1.556, 9.941], [9.998, 4.512, 6.34], [6.679, 2.028, 8.293], [5.128, 1.773, 0.336], [4.029, 9.442, 4.478], [7.78, 8.41, 9.935], [5.18, 9.196, 0.203], [4.154, 2.321, 8.0], [7.428, 2.56, 2.692], [0.934, 1.457, 1.236], [9.116, 0.115, 2.092], [7.236, 9.054, 3.547], [5.917, 7.054, 1.384], [1.089, 6.262, 2.964], [3.696, 5.883, 2.269], [1.906, 9.547, 7.233], [0.279, 3.787, 0.353], [3.325, 2.123, 4.205], [5.447, 4.189, 9.294]], "Si": [[4.756, 8.17, 5.181], [9.144, 8.135, 9.033], [1.358, 5.434, 6.368], [2.205, 3.302, 4.253], [2.309, 7.967, 7.033], [2.185, 5.431, 2.112], [7.073, 7.568, 7.089], [1.802, 9.369, 8.929], [7.264, 2.191, 4.304], [8.229, 2.405, 8.604], [9.589, 7.738, 5.749], [3.997, 5.823, 5.483], [8.812, 9.013, 3.156], [9.707, 0.605, 0.666], [1.465, 6.296, 9.199], [0.381, 2.68, 6.614], [6.196, 7.954, 0.021], [2.751, 2.051, 8.73], [4.275, 0.871, 3.776], [5.379, 2.596, 9.023], [5.226, 6.199, 2.62], [8.384, 5.059, 5.678], [9.506, 6.288, 3.091], [1.473, 2.96, 1.107], [6.851, 9.93, 4.882], [4.27, 0.431, 0.596], [7.492, 4.174, 2.966]], "Ti": [[9.054, 4.979, 0.242], [5.951, 5.344, 7.978]]}}, "run_times": ["a learned potential's quench at 7 K/ps in LAMMPS, 4 melts to a run, 4 runs (398 to 403 atoms): 5,913 to 6,100 s each on 4 vCPUs (AMD EPYC).", "a learned potential's quench of 6 small cells in LAMMPS (78 atoms): 230 s on 4 vCPUs (AMD EPYC).", "r²SCAN relaxation, 6 runs (78 to 83 atoms): 22 to 74 s each on 16 vCPUs (AMD EPYC, Intel Xeon).", "r²SCAN single point, 6 runs (78 to 83 atoms): 6 to 10 s each on 16 vCPUs (AMD EPYC, Intel Xeon).", "HSE06 single point, 6 runs (78 to 83 atoms): 14 to 46 s each on 16 vCPUs (AMD EPYC, Intel Xeon)."]}